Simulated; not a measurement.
{"material": "P4₁2₁2 SiO₂(001) on P4₁2₁2 TeO₂(100)", "family": "junctions of semiconductors and insulators", "design": {"substrate": "TeO2", "film": "SiO2 P4_12_12", "fit": 1}, "method": "One abrupt interface between two stoichiometric slabs in vacuum, at 0 K, with the film strained to the substrate. Indices are on the axes of each space group's standard setting. Each crystal was relaxed beforehand in r²SCAN+rVV10 in VASP. The learned potential PET-MAD ranked its faces and endings, and with D3 chose the arrangement, and but for magnetic metals and some other magnets set the film's thinning and inner displacements and each slab's far face, which DFT holds as they are. r²SCAN+rVV10 in our DFT code (PAW, 480 eV, dipole correction) relaxed up to 6 Å on each side of the interface, and the same atoms of each slab alone, for up to three pairs of endings. The values are those of the pair with the highest work of separation less the cost of its two cuts, which is the potential's less what the bare slabs gain in DFT. That pair's bare film is then compared, by its shape, with a table, made once beforehand, of the substrates that this library's calculations relaxed for the same cut of its face. Here the most like of them lies clearly above the lowest in a cell that tiles this one, of those with no more paired anions. So the film is also started from that lowest slab, strained to fit, and relaxed and run in the same way as the search's. It ends 0.59 J/m² lower, so the work of separation, the film's bare levels and the dipole are that film's. The field that carries the film's band edges to the interface in the joined cell is still fitted with the search's own film. Band edges are those of the unstrained bulk crystals in HSE06, plus any spin–orbit shift, lined up by the atoms' potentials in each slab's middle, and followed to the interface along any field there. The spin–orbit shifts of TeO₂ are from r²SCAN in VASP.", "check_against_measurements": {"summary": "The valence offsets were compared with published measurements on 103 pairs, whatever face was measured, and the conduction offsets on 40, many of them derived from measured gaps. They were 0.91 and 0.93 eV off (root mean square). Half of the valence offsets were within 0.38 eV, but 19 missed by over 1 eV, and the worst by 3.9 eV. Sorted afterwards, those with a face that is said to be made neutral by a partly filled plane, or with a warning of a field, did no better than predicting no change, and those with a gap of over 6 eV were about 1.2 eV off. The work and the dipole are unchecked. About a fifth of the library was added after this comparison: most of its magnets, ordered alloys and semimetals, every crystal of over 24 atoms, and those with Pr, Nd or a noble gas.", "properties": {"valence offset": {"bar": "missed, with a mean error in a change of 0.92 eV, against a bar of 0.35 and 1.76 for predicting no change", "least_change_taken_as_resolved": "0.95 eV"}, "conduction offset": {"bar": "missed, with a mean error in a change of 0.70 eV, against a bar of 0.35 and 1.42 for predicting no change", "least_change_taken_as_resolved": "0.95 eV"}}}, "warnings": ["Nothing tests how far the two crystals would react in time, or whether this interface could be grown. Other faces, endings or oxygen contents can give very different values."], "caution": "Some of these results are doubtful; see the notes after them.", "substrate": {"formula": "TeO2", "space_group": "P4_12_12", "lattice_lengths_A": [4.776, 4.776, 7.6], "face": "(100)", "cells_in_the_ending": 1, "outer_planes_before_relaxing": "Te, O at 0.5 Å, O₂ at 1.1 Å, O at 1.6 Å (the cut goes through a plane of Te₂, and leaves it partly filled, with Te)", "on_the_relaxed_bare_face": "each element's outermost atom lies at a depth of 0.0 Å for Te and 0.2 Å for O", "hse06_gap_eV": 4.12, "r2scan_rvv10_gap_without_spin_orbit_coupling_eV": 3.46, "spin_orbit_coupling_included": true, "bare_ionisation_energy_eV": 6.53, "bare_electron_affinity_eV": 2.4}, "film": {"formula": "SiO2", "space_group": "P4_12_12", "lattice_lengths_A": [4.954, 4.954, 6.855], "face": "(001)", "cells_in_the_ending": 1, "outer_planes_before_relaxing": "O, Si at 0.4 Å, O at 0.9 Å, O at 1.7 Å", "on_the_relaxed_bare_face": "each element's outermost atom lies at a depth of 0.0 Å for O and 1.1 Å for Si", "note": "The lattice lengths are the unstrained crystal's, and the bare levels the strained film's.", "hse06_gap_eV": 7.56, "r2scan_rvv10_gap_without_spin_orbit_coupling_eV": 6.27, "spin_orbit_coupling_included": false, "bare_ionisation_energy_eV": null, "bare_electron_affinity_eV": null}, "fit": "3 cells of SiO₂(001) on 2 of TeO₂(100), with [100] along [010], in 72.6 Å² and 195 atoms; the film is strained by +2.3% and −3.6% in the plane and −0.3% along its normal", "values": {"valence_offset_eV": -2.12, "conduction_offset_eV": 1.31, "work_of_separation_J_per_m2": 1.45, "shortest_distance_across_A": 1.63, "interface_dipole_eV": null, "alignment": "straddling (type I), with the lower conduction edge in TeO₂ and the higher valence edge in TeO₂"}, "standard_errors": {}, "definitions": {"valence_offset_eV": "The film's valence edge less the substrate's.", "conduction_offset_eV": "The film's conduction edge less the substrate's.", "work_of_separation_J_per_m2": "The energy to part the interface into two relaxed slabs, with the film still strained.", "shortest_distance_across_A": "The shortest distance between an atom of the substrate and one of the film.", "interface_dipole_eV": "How far joining raises the film's levels against the substrate's, from where a common vacuum level puts them."}, "search": ["the learned potential PET-MAD, with D3's dispersion, relaxed 64 placings of 2 pairs of endings, and has a work of separation of 2.04 J/m² for this one, against its own bare slabs", "TeO₂ ends, before relaxing and in one cell of its face, in Te, O at 0.5 Å, O₂ at 1.1 Å, O at 1.6 Å (the cut goes through a plane of Te₂, and leaves it partly filled, with Te)", "SiO₂ ends, before relaxing and in one cell of its face, in O, Si at 0.4 Å, O at 0.9 Å, O at 1.7 Å", "SiO₂ is chiral, and the search may have laid it in either hand"], "other_endings": ["with SiO₂ ending in O, Si at 1.3 Å, O at 1.7 Å, O at 2.5 Å, the search's own cells rank 0.18 J/m² behind in the same DFT, and that pair was taken no further"], "bonding": "shortest distance across 1.63 Å (Si–O, the film's atom first); contacts within 1.17 times their covalent radii and 0.7 Å of both atoms' shortest: Si–O 2.8 per nm² at 1.63–1.66 Å, O–Te 2.8 per nm² at 2.10–2.11 Å", "structure": {"cell_A": [[4.776, 0.0, 0.0], [0.0, 15.2, 0.0], [0.0, 0.0, 51.2]], "symbols": "Te O O O O Te Te O O O O Te Te O O O O Te Te O O O O Te Te O O O O Te Te O O O O Te Te O O O O Te Te O O O O Te Te O O O O Te Te O O O O Te Te O O O O Te Te O O O O Te Te O O O O Te Te O O O O Te Te O O O O Te Te O O O O Te O Si O O Si O O Si O O Si O O Si O O Si O O Si O O Si O O Si O O Si O O Si O O Si O O Si O O Si O O Si O O Si O O Si O O Si O O Si O O Si O O Si O O Si O O Si O O Si O O Si O O Si O O Si O O Si O O Si O O Si O O Si O O Si O O Si O", "substrate_atoms": 96, "positions_from_the_learned_potential_A": [[4.68, 15.11, 6.87], [3.18, 6.4, 7.05], [1.65, 4.14, 7.84], [4.06, 1.51, 7.61], [0.88, 6.99, 8.43], [2.24, 5.55, 8.83], [2.48, 2.03, 9.08], [3.62, 3.41, 9.66], [0.72, 5.25, 10.26], [3.12, 0.58, 10.17], [1.24, 2.41, 10.73], [0.12, 3.82, 11.33], [4.64, 0.01, 11.49], [3.52, 6.19, 12.04], [1.73, 4.29, 12.59], [4.12, 1.41, 12.67], [1.16, 7.11, 13.17], [2.28, 5.7, 13.72], [2.5, 1.9, 13.93], [3.62, 3.31, 14.48], [0.66, 5.21, 14.98], [3.04, 0.49, 15.06], [1.23, 2.39, 15.56], [0.11, 3.8, 16.1], [4.67, 0.0, 16.32], [3.54, 6.19, 16.87], [1.73, 4.29, 17.37], [4.12, 1.41, 17.44], [1.16, 7.11, 17.94], [2.28, 5.7, 18.49], [2.5, 1.9, 18.71], [3.62, 3.31, 19.26], [0.66, 5.21, 19.76], [3.04, 0.49, 19.83], [1.25, 2.39, 20.35], [0.1, 3.8, 20.89], [4.63, 0.06, 21.23], [3.72, 6.08, 21.64], [1.76, 4.27, 22.22], [3.99, 1.38, 22.42], [1.43, 7.26, 22.47], [2.34, 5.8, 23.22], [2.55, 2.28, 23.86], [4.06, 3.5, 23.93], [0.55, 5.84, 24.4], [3.2, 1.33, 25.44], [1.76, 3.56, 25.08], [0.02, 4.46, 25.54], [4.68, 7.51, 6.87], [3.18, 14.0, 7.05], [1.65, 11.74, 7.84], [4.06, 9.11, 7.61], [0.88, 14.59, 8.43], [2.24, 13.15, 8.83], [2.48, 9.63, 9.08], [3.62, 11.01, 9.66], [0.72, 12.85, 10.26], [3.12, 8.18, 10.17], [1.24, 10.01, 10.73], [0.12, 11.42, 11.33], [4.64, 7.61, 11.49], [3.52, 13.79, 12.04], [1.73, 11.89, 12.59], [4.12, 9.01, 12.67], [1.16, 14.71, 13.17], [2.28, 13.3, 13.72], [2.5, 9.5, 13.93], [3.62, 10.91, 14.48], [0.66, 12.81, 14.98], [3.04, 8.09, 15.06], [1.23, 9.99, 15.56], [0.11, 11.4, 16.1], [4.67, 7.6, 16.32], [3.54, 13.79, 16.87], [1.73, 11.89, 17.37], [4.12, 9.01, 17.44], [1.16, 14.71, 17.94], [2.28, 13.3, 18.49], [2.5, 9.5, 18.71], [3.62, 10.91, 19.26], [0.66, 12.81, 19.76], [3.04, 8.09, 19.83], [1.23, 9.97, 20.35], [0.12, 11.41, 20.9], [4.69, 7.63, 21.08], [3.55, 13.75, 21.63], [1.74, 11.85, 22.18], [4.09, 8.89, 22.33], [1.18, 14.78, 22.78], [2.26, 13.32, 23.29], [2.48, 9.46, 23.72], [3.84, 10.82, 23.92], [0.65, 12.85, 24.52], [3.21, 8.18, 25.0], [1.56, 10.27, 25.25], [4.75, 11.44, 25.55], [2.73, 4.87, 44.33], [1.48, 5.19, 43.55], [0.86, 1.58, 43.31], [0.64, 4.15, 42.66], [0.4, 2.63, 42.17], [3.63, 2.45, 41.79], [1.24, 2.36, 40.81], [2.79, 2.15, 40.43], [3.03, 5.69, 39.98], [3.2, 3.16, 39.24], [3.43, 4.69, 38.77], [0.19, 4.9, 38.36], [2.58, 5.01, 37.44], [1.04, 5.22, 37.03], [0.82, 1.68, 36.57], [0.66, 4.22, 35.82], [0.44, 2.69, 35.36], [3.67, 2.48, 34.95], [1.29, 2.36, 34.02], [2.83, 2.15, 33.61], [3.05, 5.69, 33.15], [3.2, 3.16, 32.4], [3.43, 4.69, 31.94], [0.15, 4.92, 31.4], [2.53, 4.98, 30.59], [1.02, 5.13, 30.04], [0.75, 1.67, 29.87], [0.67, 4.03, 28.87], [0.42, 2.47, 28.52], [3.69, 2.21, 27.99], [1.3, 1.92, 27.27], [2.77, 1.3, 27.02], [3.25, 5.77, 26.08], [2.73, 15.0, 44.33], [1.48, 0.12, 43.55], [0.86, 11.72, 43.31], [0.64, 14.29, 42.66], [0.4, 12.76, 42.17], [3.63, 12.58, 41.79], [1.24, 12.49, 40.81], [2.79, 12.29, 40.43], [3.03, 0.62, 39.98], [3.2, 13.29, 39.24], [3.43, 14.82, 38.77], [0.19, 15.03, 38.36], [2.58, 15.14, 37.44], [1.04, 0.15, 37.03], [0.82, 11.82, 36.57], [0.66, 14.35, 35.82], [0.44, 12.82, 35.36], [3.67, 12.61, 34.95], [1.29, 12.5, 34.02], [2.83, 12.29, 33.61], [3.05, 0.62, 33.15], [3.2, 13.29, 32.4], [3.43, 14.82, 31.94], [0.24, 15.06, 31.72], [2.61, 15.16, 30.6], [1.03, 0.17, 30.37], [0.75, 11.71, 29.79], [0.5, 14.33, 29.27], [0.27, 12.83, 28.78], [3.5, 12.62, 28.41], [1.15, 12.8, 27.4], [2.68, 13.36, 27.21], [2.77, 14.96, 27.46], [2.73, 9.94, 44.33], [1.48, 10.26, 43.55], [0.86, 6.65, 43.31], [0.64, 9.22, 42.66], [0.4, 7.7, 42.17], [3.63, 7.52, 41.79], [1.24, 7.43, 40.81], [2.79, 7.22, 40.43], [3.03, 10.75, 39.98], [3.2, 8.22, 39.24], [3.43, 9.75, 38.77], [0.19, 9.96, 38.36], [2.58, 10.07, 37.44], [1.04, 10.29, 37.03], [0.82, 6.75, 36.57], [0.66, 9.28, 35.82], [0.44, 7.75, 35.36], [3.67, 7.54, 34.95], [1.29, 7.43, 34.02], [2.83, 7.22, 33.61], [3.05, 10.76, 33.15], [3.2, 8.22, 32.4], [3.43, 9.75, 31.94], [0.21, 9.85, 31.52], [2.62, 10.09, 30.59], [1.07, 10.18, 30.2], [0.76, 6.58, 29.35], [0.82, 9.19, 28.95], [0.55, 7.76, 28.25], [3.83, 7.85, 27.65], [1.44, 7.49, 26.93], [2.96, 7.32, 26.39], [3.23, 12.9, 25.81]], "relaxed_positions_A": [[4.68, 15.11, 6.87], [3.18, 6.4, 7.05], [1.65, 4.14, 7.84], [4.06, 1.51, 7.61], [0.88, 6.99, 8.43], [2.24, 5.55, 8.83], [2.48, 2.03, 9.08], [3.62, 3.41, 9.66], [0.72, 5.25, 10.26], [3.12, 0.58, 10.17], [1.24, 2.41, 10.73], [0.12, 3.82, 11.33], [4.64, 0.01, 11.49], [3.52, 6.19, 12.04], [1.73, 4.29, 12.59], [4.12, 1.41, 12.67], [1.16, 7.11, 13.17], [2.28, 5.7, 13.72], [2.5, 1.9, 13.93], [3.62, 3.31, 14.48], [0.66, 5.21, 14.98], [3.04, 0.49, 15.06], [1.23, 2.39, 15.56], [0.11, 3.8, 16.1], [4.67, 0.0, 16.32], [3.54, 6.19, 16.87], [1.73, 4.29, 17.37], [4.12, 1.41, 17.44], [1.16, 7.11, 17.94], [2.28, 5.7, 18.49], [2.5, 1.9, 18.71], [3.62, 3.31, 19.26], [0.66, 5.21, 19.76], [3.04, 0.49, 19.83], [1.25, 2.4, 20.35], [0.09, 3.79, 20.86], [4.63, 0.06, 21.22], [3.71, 6.08, 21.63], [1.77, 4.26, 22.23], [4.0, 1.38, 22.42], [1.44, 7.25, 22.45], [2.35, 5.8, 23.18], [2.55, 2.28, 23.83], [4.04, 3.52, 23.92], [0.58, 5.82, 24.4], [3.21, 1.34, 25.42], [1.74, 3.51, 25.08], [0.03, 4.45, 25.51], [4.68, 7.51, 6.87], [3.18, 14.0, 7.05], [1.65, 11.74, 7.84], [4.06, 9.11, 7.61], [0.88, 14.59, 8.43], [2.24, 13.15, 8.83], [2.48, 9.63, 9.08], [3.62, 11.01, 9.66], [0.72, 12.85, 10.26], [3.12, 8.18, 10.17], [1.24, 10.01, 10.73], [0.12, 11.42, 11.33], [4.64, 7.61, 11.49], [3.52, 13.79, 12.04], [1.73, 11.89, 12.59], [4.12, 9.01, 12.67], [1.16, 14.71, 13.17], [2.28, 13.3, 13.72], [2.5, 9.5, 13.93], [3.62, 10.91, 14.48], [0.66, 12.81, 14.98], [3.04, 8.09, 15.06], [1.23, 9.99, 15.56], [0.11, 11.4, 16.1], [4.67, 7.6, 16.32], [3.54, 13.79, 16.87], [1.73, 11.89, 17.37], [4.12, 9.01, 17.44], [1.16, 14.71, 17.94], [2.28, 13.3, 18.49], [2.5, 9.5, 18.71], [3.62, 10.91, 19.26], [0.66, 12.81, 19.76], [3.04, 8.09, 19.83], [1.22, 9.97, 20.35], [0.11, 11.41, 20.89], [4.68, 7.63, 21.05], [3.55, 13.77, 21.63], [1.74, 11.85, 22.17], [4.09, 8.85, 22.34], [1.16, 14.76, 22.77], [2.25, 13.32, 23.27], [2.48, 9.45, 23.69], [3.83, 10.81, 23.92], [0.68, 12.82, 24.52], [3.2, 8.18, 24.98], [1.54, 10.23, 25.22], [4.75, 11.41, 25.52], [2.74, 4.87, 44.31], [1.48, 5.19, 43.53], [0.86, 1.58, 43.29], [0.64, 4.16, 42.64], [0.41, 2.63, 42.15], [3.63, 2.45, 41.77], [1.24, 2.36, 40.79], [2.8, 2.16, 40.41], [3.04, 5.69, 39.96], [3.21, 3.16, 39.22], [3.43, 4.69, 38.75], [0.2, 4.9, 38.34], [2.59, 5.01, 37.42], [1.04, 5.22, 37.01], [0.82, 1.69, 36.55], [0.67, 4.22, 35.8], [0.45, 2.69, 35.34], [3.68, 2.48, 34.93], [1.29, 2.37, 34.0], [2.83, 2.16, 33.59], [3.06, 5.69, 33.13], [3.21, 3.16, 32.38], [3.43, 4.69, 31.92], [0.16, 4.92, 31.39], [2.54, 4.99, 30.58], [1.02, 5.13, 30.03], [0.74, 1.67, 29.87], [0.67, 4.02, 28.88], [0.42, 2.47, 28.5], [3.69, 2.21, 27.98], [1.29, 1.9, 27.27], [2.77, 1.3, 26.99], [3.27, 5.77, 26.07], [2.74, 15.01, 44.31], [1.48, 0.13, 43.53], [0.86, 11.72, 43.29], [0.64, 14.29, 42.64], [0.41, 12.77, 42.15], [3.63, 12.58, 41.77], [1.24, 12.49, 40.79], [2.8, 12.29, 40.41], [3.04, 0.62, 39.96], [3.21, 13.29, 39.22], [3.43, 14.82, 38.75], [0.2, 15.03, 38.34], [2.59, 15.14, 37.42], [1.04, 0.15, 37.01], [0.82, 11.82, 36.55], [0.67, 14.35, 35.8], [0.45, 12.82, 35.34], [3.68, 12.61, 34.93], [1.29, 12.5, 34.0], [2.83, 12.29, 33.59], [3.06, 0.62, 33.13], [3.21, 13.29, 32.38], [3.43, 14.82, 31.92], [0.25, 15.05, 31.71], [2.62, 15.17, 30.58], [1.03, 0.17, 30.35], [0.75, 11.72, 29.79], [0.5, 14.33, 29.26], [0.28, 12.84, 28.76], [3.5, 12.63, 28.41], [1.16, 12.8, 27.39], [2.69, 13.35, 27.19], [2.77, 14.95, 27.43], [2.74, 9.94, 44.31], [1.48, 10.26, 43.53], [0.86, 6.65, 43.29], [0.64, 9.22, 42.64], [0.41, 7.7, 42.15], [3.63, 7.52, 41.77], [1.24, 7.43, 40.79], [2.8, 7.22, 40.41], [3.04, 10.76, 39.96], [3.21, 8.22, 39.22], [3.43, 9.75, 38.75], [0.2, 9.97, 38.34], [2.59, 10.08, 37.42], [1.04, 10.29, 37.01], [0.82, 6.75, 36.55], [0.67, 9.29, 35.8], [0.45, 7.75, 35.34], [3.68, 7.54, 34.93], [1.29, 7.43, 34.0], [2.83, 7.22, 33.59], [3.06, 10.76, 33.13], [3.21, 8.22, 32.38], [3.43, 9.75, 31.92], [0.22, 9.85, 31.52], [2.62, 10.09, 30.58], [1.07, 10.18, 30.18], [0.75, 6.58, 29.35], [0.82, 9.18, 28.95], [0.55, 7.75, 28.23], [3.83, 7.86, 27.64], [1.45, 7.48, 26.92], [2.96, 7.31, 26.37], [3.24, 12.87, 25.8]], "largest_force_eV_per_A": 0.073}, "notes_on_the_results": {"warnings": ["TeO₂'s bare levels, and so the dipole, are those of its partly filled plane, and may be far from a real surface's. So may the line-up, where the crystals hardly bond.", "The joined cell has rearranged, moving an atom of O in TeO₂ by 1.2 Å and an atom of O in SiO₂ by 2.2 Å, and another search could end elsewhere.", "Alone, the slab of SiO₂ has rearranged, moving an atom of O by 2.6 Å. Its bare levels are that slab's, and the work is measured against it.", "The joined cell is the search's own, and wasn't started again from the lower bare film, so it may not be the lowest. A lower one would have a higher work, and could have another line-up and dipole.", "The comparison with measurements had each search's own bare slabs and joined cell, so it doesn't test a work that is found this way."], "why_null": "Values of bare_ionisation_energy_eV, bare_electron_affinity_eV and interface_dipole_eV that aren't known to be sound are left out."}, "run_times": ["structure search with the learned potential PET-MAD and D3 (195 atoms): 944 s on 16 vCPUs (AMD EPYC).", "r²SCAN+rVV10 potentials and edges of a bulk crystal in our DFT code, 2 runs (12 atoms): 4 to 5 s each on 16 vCPUs (AMD EPYC).", "HSE06 band edges of a bulk crystal in our DFT code, 2 runs (12 atoms): 8 to 10 s each on 16 vCPUs (AMD EPYC).", "r²SCAN+rVV10 relaxation of a slab in our DFT code, 5 runs (96 to 195 atoms): 146 to 781 s each on 16 vCPUs (AMD EPYC).", "r²SCAN+rVV10 single point of a slab in our DFT code, 5 runs (96 to 195 atoms): 37 to 239 s each on 16 vCPUs (AMD EPYC, Intel Xeon).", "r²SCAN+rVV10 relaxation of the film that starts from the table's slab in our DFT code (99 atoms): 130 s on 16 vCPUs (Intel Xeon).", "r²SCAN+rVV10 single point of the film that starts from the table's slab in our DFT code (99 atoms): 298 s on 16 vCPUs (Intel Xeon).", "HSE06 band edges of TeO₂, at listed points and over the zone, in our DFT code (12 atoms): 17 s on 16 vCPUs (AMD EPYC).", "HSE06 band edges of SiO₂, at listed points and over the zone, in our DFT code (12 atoms): 13 s on 16 vCPUs (AMD EPYC)."]}